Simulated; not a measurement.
{"formula": "KBa2IO6", "space_group": "R-3", "property": "band gap", "method": {"name": "HSE06, without phonons or spin–orbit coupling, but for the values that name the coupling", "program": "dft", "known_error": "In our tests on crystals other than halides to which it gave 4 to 6 eV, HSE06 missed 14 measured band gaps by 0.4 eV on average, nearly always too narrow, and 28 edges of absorption by as much, either way."}, "notes": ["The change that spin–orbit coupling makes to the gap is from HSE06 made self-consistent with it.", "Coordinates of k are in the reciprocal axes of the conventional cell."], "values": {"band_gap_eV": 4.83, "gap_type": "indirect", "valence_top_at": "zone-boundary point k = (0.5, 0, 0.5)", "conduction_bottom_at": "Γ", "least_direct_gap_eV": 5.06, "least_direct_gap_at": "Γ", "band_gap_with_spin_orbit_eV": 4.84, "least_direct_gap_with_spin_orbit_eV": 5.07}, "structure": {"cell": {"a": 6.212, "c": 14.614}, "sites": [["K", "3a", 0, 0, 0], ["Ba", "6c", 0, 0, 0.2525], ["I", "3b", 0, 0, 0.5], ["O", "18f", 0.0568, 0.4647, 0.2411]], "relaxed_in": "r²SCAN", "starting_structure": "a guess, made by putting other elements into another crystal's structure, and relaxing or resizing it with learned potentials"}, "ground_state": {"method": "r²SCAN", "program": "dft", "energy_above_hull_meV_per_atom": 0, "band_gap_eV": 3.71, "band_gap_with_spin_orbit_eV": 3.72, "magnetic_order": "none"}, "run_times": {"this_property": ["HSE06 single point with band energies, 2 runs (10 atoms, 3×3×3 k-mesh): 7 s (bands at 1 k-point) and 8 s (bands at 3 k-points) on 16 vCPUs (AMD EPYC).", "HSE06+SOC single point with band energies (10 atoms, 3×3×3 k-mesh, bands at 1 k-point): 41 s on 16 vCPUs (AMD EPYC).", "Together these used 15 vCPU-minutes."]}}